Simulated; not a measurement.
{"formula": "Ca2ZnAs2", "space_group": "Ibam", "property": "effective masses", "method": {"name": "r²SCAN without spin–orbit coupling or phonons, as the bare bands' conductivity masses, averaged over each edge's carriers at 300 K", "program": "The DFT code and BoltzTraP2 26.3.1", "known_error": "In our tests against HSE06 with spin–orbit coupling, r²SCAN's mean masses were 8% off for the electrons of 12 semiconductors and 13% off for the holes of nine, which were mostly too light."}, "notes": ["A carrier's mass is the harmonic mean over directions.", "The distance to the next band is the least at one k-point, among the states within 0.1 eV of the edge.", "Coordinates of k are in the reciprocal axes of the conventional cell."], "values": {"electron_mass_mₑ": 0.5, "electron_masses_by_direction_mₑ": {"along b": 0.31, "along c": 0.66, "along a": 0.79}, "electron_density_of_states_mass_mₑ": 0.53, "effective_density_of_conduction_states_at_300_K_per_cm3": 9.7e+18, "conduction_bottom_at": "zone-boundary point k = (0, 1, 0)", "distance_to_the_next_conduction_band_eV": 0.38, "hole_mass_mₑ": 0.51, "hole_masses_by_direction_mₑ": {"along b": 0.35, "along c": 0.57, "along a": 0.81}, "hole_density_of_states_mass_mₑ": 0.59, "effective_density_of_valence_states_at_300_K_per_cm3": 1.1e+19, "valence_top_at": "Γ", "distance_to_the_next_valence_band_eV": 0.0}, "structure": {"cell": {"a": 6.377, "b": 12.195, "c": 6.087}, "sites": [["Ca", "8j", 0.1915, 0.3609, 0], ["Zn", "4a", 0, 0, 0.25], ["As", "8j", 0.2233, 0.1176, 0]], "relaxed_in": "r²SCAN", "starting_structure": "a guess, made by putting other elements into another crystal's structure, and relaxing or resizing it with learned potentials"}, "ground_state": {"method": "r²SCAN", "program": "dft", "energy_above_hull_meV_per_atom": 37, "magnetic_order": "none"}, "notes_on_the_results": {"notes": ["The remaining notes are on the crystal's structure and ground state.", "The crystal lies 37 meV per atom above another structure of this formula, one built by analogy with a form of Ca₂CdAs₂, in space group Cmc2_1.", "At its size, the gap in r²SCAN is typically 20 to 40% too narrow, by our tests, and can be under half the real one."]}, "run_times": {"this_property": ["r²SCAN single point with band energies (10 atoms, 96 k-points, bands at 48 k-points): 19 s on 4 vCPUs (AMD EPYC).", "r²SCAN single point with band energies, 5 runs (10 atoms, 96 k-points): from 14 s (bands at 143 k-points) to 18 s (bands at 201 k-points) on 16 vCPUs (AMD EPYC), summing to 77 s.", "BoltzTraP2, band interpolation and Boltzmann transport (10 atoms, 5 bands, 501 irreducible k-points): 20 s on 4 vCPUs (Intel Xeon).", "Together these used 23 vCPU-minutes."]}}